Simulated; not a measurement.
{"formula": "Y3IrAg2", "space_group": "Cmmm", "property": "Bader charges", "method": {"name": "r²SCAN, with Bader's analysis of the density", "program": "our DFT code", "known_error": "In our tests on over 100 crystals, our DFT code's and VASP's mean charges of an element differed by 0.01 e in the median, and by about 0.3 e at most, in perchlorates, where our DFT code's match a calculation with all the electrons."}, "notes": ["Sites are numbered by element in the order of the structure's list, and are given only where an element's atoms differ by 0.05 e or more.", "A Bader charge is not an oxidation state: in a salt it's usually smaller, and in an alloy it also counts how the atoms share the space.", "Our own script averages the atoms' charges, and gives any maximum of the density on a bond between two like atoms of a non-metal or metalloid to those atoms.", "Electrons between the atoms, as in an electride, count as an atom's unless the density has a maximum there.", "The values leave out spin–orbit coupling."], "structure": {"cell": {"a": 4.998, "b": 14.931, "c": 7.213}, "sites": [["Y", "4k", 0, 0, 0.237], ["Y", "8n", 0, 0.3283, 0.2322], ["Ir", "4i", 0, 0.1632, 0], ["Ag", "2b", 0.5, 0, 0], ["Ag", "2c", 0.5, 0, 0.5], ["Ag", "4j", 0, 0.1668, 0.5]], "relaxed_in": "r²SCAN", "starting_structure": "a guess, made by putting other elements into another crystal's structure, and relaxing or resizing it with learned potentials"}, "values": {"mean_charges_e": {"Y": 1.63, "Ir": -2.25, "Ag": -1.32}, "charges_of_unlike_sites_e": {"Ag1": -1.21, "Ag2": -1.44, "Ag3": -1.31}, "mean_basin_volumes_Å3": {"Y": 15.9, "Ir": 30.9, "Ag": 28.0}}, "ground_state": {"method": "r²SCAN", "program": "our DFT code", "energy_above_hull_meV_per_atom": 10, "magnetic_order": "none"}, "run_times": {"this_property": ["Our DFT code, r²SCAN single point with Bader charges (12 atoms, 320 k-points): 44 s on 4 vCPUs (AMD EPYC)."]}}